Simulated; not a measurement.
{"property": "segregation of a dopant, solute or vacancy to a planar fault", "host": "Nb", "host_structure": "bcc", "fault": "top of the slip by 1/2[1 -1 1] on (1 1 0)", "guest": "Li on a site of Nb", "series": ["Guests on sites of Nb at the top of the slip by 1/2[1 -1 1] on (1 1 0) in bcc Nb"], "definition": "A segregation energy is that of the cell with the guest at a site, less that with it at the reference, 10.6 Å from the fault's middle. A negative one means that the fault binds the guest. The crystal has slipped by 0.50 of the vector, where its energy is highest, so a negative one lowers the barrier to slip.", "method": "r²SCAN, with plane waves and PAW, in a fixed periodic cell of 108 sites, in which the faults lie 21 Å apart and the guest 9.3 Å from its images. The learned potential PET-MAD, which knows no charge, relaxed 15 starts, with the guest or its neighbours pushed off each site. r²SCAN relaxed every atom, from each ideal site, keeping each start's symmetry, with each atomic plane's centre held sideways. The plane waves faded out smoothly about a cutoff of 330 eV, with Gaussian smearing of 0.2 eV, and energies are taken to zero width. It was relaxed on 4×3×1 k-points, and its energy is on 7×6×2 (generalised). The DFT code's search for lower electronic states ran on each final structure, on the coarser mesh, and included magnetic ones. PBEsol and RPBE repeated the main sites as single points on r²SCAN's structures, at 300 and 300 eV. The structures were scaled by 0.991 for PBEsol and 1.008 for RPBE, which brings the pure host to that functional's own volume. There is no spin–orbit coupling, and no vibration or temperature. Neighbours are listed out to 3.49 Å, or to 1.22 times the nearest one's distance if that is more.", "known_errors": "These segregation energies haven't been checked against measurements. Wider or longer cells, or denser k-meshes, moved the energies of ten substitutional solutes in nonmagnetic elemental metals by 0.005 eV (5%) on average, and at most by 0.02. Larger cells weren't tried in compounds. A search with three times the starts and no symmetry changed one of 13 cases drawn at random, none of them an interstitial, by over 0.01 eV. That was Ni in TiN, by 0.06, which can leave its site in several directions. A metal's expansion is an estimate, corrected by the finer mesh's stress and a guessed stiffness, and can differ by 0.05 Å from its relaxed structure's.", "segregation_energy_on_the_site_nearest_the_fault's_middle_eV": {"r2SCAN": -0.185, "PBEsol": -0.163, "RPBE": -0.162}, "agreement": "The methods agree on the sign. They span 0.023, or 14% of their mean size.", "sites": [{"height_ang": -1.25, "segregation_energy_eV": {"r2SCAN": -0.185, "PBEsol": -0.163, "RPBE": -0.162}, "r2SCAN": {"without_the_guest": {"neighbours_ang": "4 Nb at 2.861, 2 Nb at 2.868, 2 Nb at 2.882, 2 Nb at 3.304, 2 Nb at 3.310", "bader_charge_e": -0.02}, "neighbours_ang": "1 Nb at 2.817, 1 Nb at 2.828, 1 Nb at 2.851, 2 Nb at 2.877, 3 Nb at 2.882, 1 Nb at 3.253, 1 Nb at 3.271, 2 Nb at 3.279", "move_off_the_site_ang": 0.06, "bader_charge_e": 0.82, "segregation_on_the_coarser_mesh_eV": -0.188}}, {"height_ang": -3.6, "segregation_energy_eV": {"r2SCAN": 0.018, "PBEsol": 0.034, "RPBE": 0.022}, "r2SCAN": {"without_the_guest": {"neighbours_ang": "2 Nb at 2.846, 4 Nb at 2.861, 2 Nb at 2.868, 2 Nb at 3.291, 2 Nb at 3.304, 2 Nb at 3.310", "bader_charge_e": 0.02}, "neighbours_ang": "1 Nb at 2.848, 2 Nb at 2.856, 2 Nb at 2.860, 2 Nb at 2.865, 1 Nb at 2.870, 1 Nb at 3.281, 3 Nb at 3.302, 2 Nb at 3.306", "move_off_the_site_ang": 0.01, "bader_charge_e": 0.82, "segregation_on_the_coarser_mesh_eV": 0.017}}, {"height_ang": -5.91, "segregation_energy_eV": {"r2SCAN": 0.034}, "r2SCAN": {"without_the_guest": {"neighbours_ang": "2 Nb at 2.846, 6 Nb at 2.862, 2 Nb at 3.291, 4 Nb at 3.305", "bader_charge_e": 0.01}, "neighbours_ang": "1 Nb at 2.846, 4 Nb at 2.854, 2 Nb at 2.857, 1 Nb at 2.864, 1 Nb at 3.298, 4 Nb at 3.306, 1 Nb at 3.323", "move_off_the_site_ang": 0.02, "bader_charge_e": 0.82, "segregation_on_the_coarser_mesh_eV": 0.042}}, {"height_ang": -8.25, "segregation_energy_eV": {"r2SCAN": -0.001}, "r2SCAN": {"without_the_guest": {"neighbours_ang": "8 Nb at 2.862, 6 Nb at 3.305", "bader_charge_e": 0.0}, "neighbours_ang": "2 Nb at 2.859, 5 Nb at 2.866, 1 Nb at 2.870, 4 Nb at 3.308, 2 Nb at 3.314", "move_off_the_site_ang": 0.01, "bader_charge_e": 0.82, "segregation_on_the_coarser_mesh_eV": 0.001}}, {"height_ang": -10.59, "role": "the reference", "stands_at_eV": 0.0, "r2SCAN": {"without_the_guest": {"neighbours_ang": "8 Nb at 2.861, 6 Nb at 3.304", "bader_charge_e": 0.0}, "neighbours_ang": "4 Nb at 2.860, 4 Nb at 2.870, 6 Nb at 3.306", "move_off_the_site_ang": 0.0, "bader_charge_e": 0.82}}], "change_in_the_fault's_energy_for_each_percent_of_those_sites_mJ_per_m2": {"about": "It's an estimate for dilute guests spread at random, with no segregation. One part sums the energies on the 6 atomic planes of Nb nearest the fault, and is uncertain by about 0.6, from the reference alone. The other is from the fault's own stress, as each per cent changes the lattice by −0.053%, taken as alike along all axes.", "r2SCAN": -6.5, "its_parts": {"from_the_sites": -5.5, "from_the_lattice": -1.0}}, "relaxation_volume_at_the_reference_from_the_cell's_pressure_r2SCAN_ang3": -2.9, "clean_fault_r2SCAN": {"energy_mJ_per_m2": 670, "expansion_along_the_normal_ang": 0.15, "volume_for_each_site_ang3": 18.16}, "perfect_crystal_r2SCAN": {"space_group": "Im-3m (229)", "unstrained_cell_to_which_the_indices_refer": {"a_ang": 3.304, "b_ang": 3.304, "c_ang": 3.304, "alpha": 90.0, "beta": 90.0, "gamma": 90.0}, "bulk_modulus_at_fixed_shape_and_sites_GPa": 174}, "structures_r2SCAN": {"about": "The atoms are those nearest the guest, in Å from it, with z along the fault's normal.", "cell_ang": [[7.629, -5.395, 0.0], [1.907, 10.79, 0.0], [-1.431, 0.0, 21.181]], "at_a_height_of_-1.25_ang": ["Li 0.000 0.000 0.000", "Nb -0.994 -1.309 -2.287", "Nb 0.990 1.343 -2.284", "Nb 0.895 -2.706 0.060", "Nb 1.410 0.067 2.504", "Nb -1.419 -0.020 2.505", "Nb -0.892 2.738 0.070", "Nb 2.882 -0.067 0.039", "Nb -2.882 0.096 0.041", "Nb -1.938 -2.612 0.062", "Nb 1.912 -1.360 -2.280", "Nb -1.907 1.388 -2.277", "Nb 1.931 2.651 0.064", "Nb -0.495 -2.711 2.581", "Nb 0.487 2.746 2.587", "Nb 2.358 -2.637 2.530", "Nb -2.368 2.678 2.535", "Nb 0.001 0.015 -4.591", "Nb -0.021 -4.017 -2.255", "Nb 0.012 4.056 -2.255", "Nb -3.839 -1.314 -2.282", "Nb 3.827 1.350 -2.287", "Nb -3.811 2.714 0.061", "Nb -4.260 0.013 2.551", "Nb -3.342 -2.731 2.571", "Nb 3.343 2.761 2.573", "Nb 0.480 -1.319 4.880", "Nb -0.493 1.355 4.882"], "at_the_reference": ["Li 0.000 0.000 0.000", "Nb 0.956 1.347 -2.332", "Nb -0.956 -1.347 2.332", "Nb 0.960 1.347 2.336", "Nb -0.960 -1.347 -2.336", "Nb 2.869 -0.001 -0.003", "Nb -2.869 0.001 0.003", "Nb -0.953 2.707 0.001", "Nb 0.953 -2.707 -0.001", "Nb -1.909 1.354 2.333", "Nb 1.909 -1.354 -2.333", "Nb -1.910 1.353 -2.335", "Nb 1.910 -1.353 2.335", "Nb 1.911 2.700 0.000", "Nb -1.911 -2.700 0.000", "Nb -0.002 4.040 -2.329", "Nb 0.002 -4.040 2.329", "Nb -0.002 4.041 2.328", "Nb 3.811 1.343 2.329", "Nb -3.811 -1.343 -2.329", "Nb 0.002 -4.041 -2.328", "Nb 0.001 0.000 -4.665", "Nb -0.001 0.000 4.665", "Nb 3.813 1.345 -2.328", "Nb -3.813 -1.345 2.328", "Nb 3.815 -2.697 0.000"]}, "run_times": ["r²SCAN relaxation of the perfect crystal, in the DFT code (1 atoms): 10 s on 8 vCPUs (AMD EPYC).", "r²SCAN single points of the perfect crystal, in the DFT code (9 atoms): 92 s on 8 vCPUs (AMD EPYC).", "r²SCAN relaxations and single points along a slip, in the DFT code (9 atoms): 544 s on 16 vCPUs (AMD EPYC).", "a search of a guest's sites and forms on the learned potential PET-MAD (108 atoms): 42 s on 16 vCPUs (AMD EPYC).", "r²SCAN runs of the wide cell without a guest, in the DFT code, 2 runs (108 atoms): 235 to 439 s each on 16 vCPUs (AMD EPYC, Intel Xeon).", "r²SCAN relaxation and single point of a guest at one site, in the DFT code, 5 runs (108 atoms): 996 to 3,097 s each on 16 vCPUs (AMD EPYC, Intel Xeon).", "PBEsol search for the perfect crystal's volume, in the DFT code (1 atoms): 4 s on 8 vCPUs (AMD EPYC).", "PBEsol single points on r²SCAN's structures, in the DFT code, 3 runs (108 atoms): 555 to 627 s each on 16 vCPUs (AMD EPYC 9755, Intel Xeon 6975P-C).", "RPBE search for the perfect crystal's volume, in the DFT code (1 atoms): 4 s on 8 vCPUs (AMD EPYC).", "RPBE single points on r²SCAN's structures, in the DFT code, 3 runs (108 atoms): 517 to 663 s each on 16 vCPUs (AMD EPYC 9755, Intel Xeon 6975P-C)."]}